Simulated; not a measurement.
{"formula": "Mg2CrRh3", "space_group": "Cmmm", "property": "Bader charges", "method": {"name": "r²SCAN, with Bader's analysis of the density", "program": "our DFT code", "known_error": "In our tests on over 100 crystals, our DFT code's and VASP's mean charges of an element differed by 0.01 e in the median, and by about 0.3 e at most, in perchlorates, where our DFT code's match a calculation with all the electrons."}, "notes": ["Sites are numbered by element in the order of the structure's list, and are given only where an element's atoms differ by 0.05 e or more.", "A Bader charge is not an oxidation state: in a salt it's usually smaller, and in an alloy it also counts how the atoms share the space.", "Our own script averages the atoms' charges, and gives any maximum of the density on a bond between two like atoms of a non-metal or metalloid to those atoms.", "Electrons between the atoms, as in an electride, count as an atom's unless the density has a maximum there.", "The remaining notes are on the crystal's structure and ground state.", "r²SCAN can give a metal moments that are too large, or that the real one lacks, and can choose the wrong order."], "caution": "The crystal's structure or ground state is in some doubt; see the notes after the results.", "structure": {"cell": {"a": 4.309, "b": 12.921, "c": 6.151}, "sites": [["Mg", "2a", 0, 0, 0], ["Mg", "2d", 0, 0, 0.5], ["Mg", "4i", 0, 0.3332, 0], ["Cr", "4j", 0, 0.3357, 0.5], ["Rh", "4l", 0, 0.5, 0.258], ["Rh", "8n", 0, 0.17, 0.2633]], "relaxed_in": "r²SCAN", "starting_structure": "a guess, made by putting other elements into another crystal's structure, and relaxing or resizing it with learned potentials"}, "values": {"mean_charges_e": {"Mg": 1.58, "Cr": 0.93, "Rh": -1.37}, "charges_of_unlike_sites_e": {"Rh1": -1.47, "Rh2": -1.32}, "mean_basin_volumes_Å3": {"Mg": 5.1, "Cr": 10.3, "Rh": 21.7}}, "ground_state": {"method": "r²SCAN", "program": "our DFT code", "energy_above_hull_meV_per_atom": 0, "magnetic_order": "antiferromagnetic"}, "notes_on_the_results": {"notes": ["The remaining notes are on the crystal's structure and ground state.", "In its magnetic order, a distortion shifts atoms by up to 0.01 Å, which is averaged out in the structure that is given."]}, "run_times": {"this_property": ["Our DFT code, r²SCAN single point with Bader charges (24 atoms, 270 k-points, spin-polarised): 2.8 min on 16 vCPUs (Intel Xeon)."]}}